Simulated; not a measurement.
{"series": "Adsorption of oxidants on AlN(0001), with NH₂ on three in four of the top Al atoms and NH₃ on the rest", "what_changes": "the oxidant", "about": "These values are gathered from the members' own records, and the series may have further members that aren't given here. A pair of members is compared in the methods that have both. The methods disagree on it if two put it in opposite orders, each by more than any stated margin, and it's otherwise too close to tell if one is within that margin. Signs are counted likewise. A percentage is null where the mean size is within the margin. Agreement between methods doesn't show that they're right.", "quantities": [{"quantity": "adsorption energy, in eV", "methods_and_checks": ["Plane-wave PAW DFT, with one adsorbate in a periodic slab's cell. A learned potential proposed the poses, r²SCAN+rVV10 relaxed the best, and the other functionals took its lowest structure, which they relaxed again on metals and left as it was elsewhere, so another form may be lower in them. Each value is for the lowest structure found in which the adsorbate stays whole, counted from the clean slab and the free adsorbate, and is negative for binding. A member that reacted in every start, or in effect in its lowest structure, is missing. Reactions weren't searched for and no barrier was calculated, so a member with no remark on a lower product may be only metastable too. Members can also differ in their cell, as each one's coverage shows, and unlike surfaces in their slab's thickness and in how fully they're ended."], "members": [{"member": "H2O", "note": "1.0 per nm²; hydrogen-bonded; its class is unchecked against measurements", "r²SCAN+rVV10": -0.36, "rev-vdW-DF2": -0.31, "RPBE-D3": -0.32, "HSE06-D3": -0.33, "ωB97M-V": -0.32}, {"member": "H2O2", "note": "1.0 per nm²; hydrogen-bonded; its class is unchecked against measurements", "r²SCAN+rVV10": -0.51, "rev-vdW-DF2": -0.43, "RPBE-D3": -0.47, "HSE06-D3": -0.43, "ωB97M-V": -0.47}, {"member": "N2O", "note": "1.0 per nm²; no bond to the surface; its class is unchecked against measurements", "r²SCAN+rVV10": -0.22, "rev-vdW-DF2": -0.18, "RPBE-D3": -0.19, "HSE06-D3": -0.2, "ωB97M-V": -0.22}, {"member": "CO2", "note": "1.0 per nm²; no bond to the surface; the search also met a lower product of a reaction, at -1.02 eV in r²SCAN+rVV10; its class is unchecked against measurements", "r²SCAN+rVV10": -0.25, "rev-vdW-DF2": -0.19, "RPBE-D3": -0.22, "HSE06-D3": -0.22, "ωB97M-V": -0.24}], "agreement": {"margin": 0.05, "all methods": {"on_each_member's_sign": {"agree": 4, "disagree": 0}, "on_each_pair's_order": {"agree": 5, "disagree": 0, "too_close_to_tell": 1}}, "rev-vdW-DF2 against r²SCAN+rVV10": {"on_each_member's_sign": {"agree": 4, "disagree": 0}, "on_each_pair's_order": {"agree": 5, "disagree": 0, "too_close_to_tell": 1}, "mean_difference": 0.0575, "mean_absolute_difference_as_percent_of_the_mean_size": 17.2, "mean_absolute_difference_in_changes_between_members_as_percent_of_their_mean_size": 13.3}, "RPBE-D3 against r²SCAN+rVV10": {"on_each_member's_sign": {"agree": 4, "disagree": 0}, "on_each_pair's_order": {"agree": 5, "disagree": 0, "too_close_to_tell": 1}, "mean_difference": 0.035, "mean_absolute_difference_as_percent_of_the_mean_size": 10.4, "mean_absolute_difference_in_changes_between_members_as_percent_of_their_mean_size": 4.1}, "HSE06-D3 against r²SCAN+rVV10": {"on_each_member's_sign": {"agree": 4, "disagree": 0}, "on_each_pair's_order": {"agree": 5, "disagree": 0, "too_close_to_tell": 1}, "mean_difference": 0.04, "mean_absolute_difference_as_percent_of_the_mean_size": 11.9, "mean_absolute_difference_in_changes_between_members_as_percent_of_their_mean_size": 18.4}, "ωB97M-V against r²SCAN+rVV10": {"on_each_member's_sign": {"agree": 4, "disagree": 0}, "on_each_pair's_order": {"agree": 5, "disagree": 0, "too_close_to_tell": 1}, "mean_difference": 0.0225, "mean_absolute_difference_as_percent_of_the_mean_size": 6.7, "mean_absolute_difference_in_changes_between_members_as_percent_of_their_mean_size": 15.3}}}]}